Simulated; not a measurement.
{"material": "Pnma BeAl₂O₄(010) on Pnma SrCaSi(100)", "family": "junctions of semiconductors and insulators", "design": {"substrate": "SrCaSi", "film": "BeAl2O4", "fit": 1}, "method": "One abrupt interface between two stoichiometric slabs in vacuum, at 0 K, with the film strained to the substrate. Indices are on the axes of each space group's standard setting. Each crystal was relaxed beforehand in r²SCAN+rVV10 in VASP. The learned potential PET-MAD ranked its faces and endings, and with D3 chose the arrangement, and but for magnetic metals and some other magnets set the film's thinning and inner displacements and each slab's far face, which DFT holds as they are. r²SCAN+rVV10 in our DFT code (PAW, 480 eV, dipole correction) relaxed up to 6 Å on each side of the interface, and the same atoms of each slab alone, for up to three pairs of endings. The values are those of the pair with the highest work of separation less the cost of its two cuts, which is the potential's less what the bare slabs gain in DFT. Band edges are those of the unstrained bulk crystals in HSE06, plus any spin–orbit shift from r²SCAN in VASP, lined up by the atoms' potentials in each slab's middle, and followed to the interface along any field there.", "check_against_measurements": {"summary": "The valence offsets were compared with published measurements on 103 pairs, whatever face was measured, and the conduction offsets on 40, many of them derived from measured gaps. They were 0.91 and 0.93 eV off (root mean square). Half of the valence offsets were within 0.38 eV, but 19 missed by over 1 eV, and the worst by 3.9 eV. Sorted afterwards, those with a face that is said to be made neutral by a partly filled plane, or with a warning of a field, did no better than predicting no change, and those with a gap of over 6 eV were about 1.2 eV off. The work and the dipole are unchecked. About a fifth of the library was added after this comparison: most of its magnets, ordered alloys and semimetals, every crystal of over 24 atoms, and those with Pr, Nd or a noble gas.", "properties": {"valence offset": {"bar": "missed, with a mean error in a change of 0.92 eV, against a bar of 0.35 and 1.76 for predicting no change", "least_change_taken_as_resolved": "0.95 eV"}, "conduction offset": {"bar": "missed, with a mean error in a change of 0.70 eV, against a bar of 0.35 and 1.42 for predicting no change", "least_change_taken_as_resolved": "0.95 eV"}}}, "warnings": ["Only those faces of BeAl₂O₄ that have small cells were tried, so it may have one of lower energy.", "Nothing tests how far the two crystals would react in time, or whether this interface could be grown. Other faces, endings or oxygen contents can give very different values."], "caution": "Some of these results are doubtful; see the notes after them.", "substrate": {"formula": "SrCaSi", "space_group": "Pnma", "lattice_lengths_A": [8.066, 4.911, 9.105], "face": "(100)", "cells_in_the_ending": 1, "outer_planes_before_relaxing": "Sr, Ca at 1.0 Å, Si₂ at 1.8 Å, Ca at 2.7 Å", "on_the_relaxed_bare_face": "each element's outermost atom lies at a depth of 0.0 Å for Sr, 0.6 Å for Ca and 1.3 Å for Si", "hse06_gap_eV": 0.84, "r2scan_rvv10_gap_without_spin_orbit_coupling_eV": 0.67, "spin_orbit_coupling_included": true, "bare_ionisation_energy_eV": 2.45, "bare_electron_affinity_eV": 1.61}, "film": {"formula": "BeAl2O4", "space_group": "Pnma", "lattice_lengths_A": [9.377, 5.46, 4.415], "face": "(010)", "cells_in_the_ending": 1, "outer_planes_before_relaxing": "AlO₂, Be₂Al₂O₄ at 1.4 Å, Al₂O₄ at 2.8 Å (the cut goes through a plane of Al₂O₄, and leaves it partly filled, with AlO₂)", "on_the_relaxed_bare_face": "each element's outermost atom lies at a depth of 0.0 Å for O, 0.2 Å for Al and 1.3 Å for Be", "note": "The lattice lengths are the unstrained crystal's, and the bare levels the strained film's.", "hse06_gap_eV": 8.41, "r2scan_rvv10_gap_without_spin_orbit_coupling_eV": 7.38, "spin_orbit_coupling_included": false, "bare_ionisation_energy_eV": 8.78, "bare_electron_affinity_eV": 0.37}, "fit": "2 cells of BeAl₂O₄(010) on 2 of SrCaSi(100), with [001] along [001], in 89.4 Å² and 240 atoms; the film is strained by +4.7% and +3.1% in the plane and −1.6% along its normal", "values": {"valence_offset_eV": -5.24, "conduction_offset_eV": 2.33, "work_of_separation_J_per_m2": 1.34, "shortest_distance_across_A": 2.19, "interface_dipole_eV": 1.09, "alignment": "straddling (type I), with the lower conduction edge in SrCaSi and the higher valence edge in SrCaSi"}, "standard_errors": {}, "definitions": {"valence_offset_eV": "The film's valence edge less the substrate's.", "conduction_offset_eV": "The film's conduction edge less the substrate's.", "work_of_separation_J_per_m2": "The energy to part the interface into two relaxed slabs, with the film still strained.", "shortest_distance_across_A": "The shortest distance between an atom of the substrate and one of the film.", "interface_dipole_eV": "How far joining raises the film's levels against the substrate's, from where a common vacuum level puts them."}, "search": ["the learned potential PET-MAD, with D3's dispersion, relaxed 32 placings, and has a work of separation of 1.50 J/m² for this one", "SrCaSi ends, before relaxing and in one cell of its face, in Sr, Ca at 1.0 Å, Si₂ at 1.8 Å, Ca at 2.7 Å", "BeAl₂O₄ ends, before relaxing and in one cell of its face, in AlO₂, Be₂Al₂O₄ at 1.4 Å, Al₂O₄ at 2.8 Å (the cut goes through a plane of Al₂O₄, and leaves it partly filled, with AlO₂)"], "other_endings": [], "bonding": "shortest distance across 2.19 Å (O–Ca, the film's atom first); contacts within 1.17 times their covalent radii and 0.7 Å of both atoms' shortest: O–Ca 3.4 per nm² at 2.19–2.69 Å, Al–Si 2.2 per nm² at 2.35–2.71 Å, O–Sr 4.5 per nm² at 2.42–2.61 Å, Be–Sr 2.2 per nm² at 2.85–3.24 Å", "structure": {"cell_A": [[0.0, 9.105, 0.0], [-9.822, 0.0, 0.0], [0.0, 0.0, 53.76]], "symbols": "Sr Ca Si Si Ca Sr Sr Ca Si Si Ca Sr Sr Ca Si Si Ca Sr Sr Ca Si Si Ca Sr Sr Ca Si Si Ca Sr Sr Ca Si Si Ca Sr Sr Ca Si Si Ca Sr Sr Ca Si Si Ca Sr Sr Ca Si Si Ca Sr Sr Ca Si Si Ca Sr Sr Ca Si Si Ca Sr Sr Ca Si Si Ca Sr O Al O Be Be Al Al O O O O O O Al Al O O Be Be Al Al O O O O O O Al Al O O Be Be Al Al O O O O O O Al Al O O Be Be Al Al O O O O O O Al Al O O Be Be Al Al O O O O O O Al Al O O Be Be Al Al O O O O O Al O O Al O Be Be Al Al O O O O O O Al Al O O Be Be Al Al O O O O O O Al Al O O Be Be Al Al O O O O O O Al Al O O Be Be Al Al O O O O O O Al Al O O Be Be Al Al O O O O O O Al Al O O Be Be Al Al O O O O O Al O", "substrate_atoms": 72, "positions_from_the_learned_potential_A": [[-3.68, 7.4, 6.61], [-3.69, 3.65, 7.24], [-1.23, 5.57, 7.85], [-3.69, 0.95, 8.43], [-1.23, 8.55, 9.01], [-1.23, 2.92, 9.96], [-3.68, 6.2, 10.34], [-3.68, 0.66, 11.42], [-1.23, 8.14, 12.05], [-3.68, 3.59, 12.32], [-1.23, 5.23, 13.01], [-1.23, 1.63, 14.03], [-3.68, 7.47, 14.38], [-3.68, 3.88, 15.4], [-1.23, 5.52, 16.09], [-3.68, 0.97, 16.36], [-1.23, 8.43, 17.05], [-1.23, 2.92, 18.07], [-3.68, 6.19, 18.41], [-3.68, 0.67, 19.43], [-1.23, 8.14, 20.12], [-3.68, 3.59, 20.39], [-1.23, 5.23, 21.08], [-1.23, 1.63, 22.1], [-3.68, 7.47, 22.44], [-3.68, 3.88, 23.46], [-1.23, 5.52, 24.15], [-3.68, 0.97, 24.42], [-1.24, 8.48, 25.04], [-1.24, 2.9, 26.15], [-3.66, 6.25, 26.49], [-3.66, 0.62, 27.69], [-1.18, 8.31, 27.97], [-3.81, 3.75, 28.4], [-1.78, 6.19, 29.75], [-1.04, 1.87, 29.9], [-8.59, 7.4, 6.61], [-8.6, 3.65, 7.24], [-6.14, 5.57, 7.85], [-8.6, 0.95, 8.43], [-6.14, 8.55, 9.01], [-6.14, 2.92, 9.96], [-8.59, 6.2, 10.34], [-8.59, 0.66, 11.42], [-6.14, 8.14, 12.05], [-8.59, 3.59, 12.32], [-6.14, 5.23, 13.01], [-6.14, 1.63, 14.03], [-8.59, 7.47, 14.38], [-8.59, 3.88, 15.4], [-6.14, 5.52, 16.09], [-8.59, 0.97, 16.36], [-6.14, 8.43, 17.05], [-6.14, 2.92, 18.07], [-8.59, 6.19, 18.41], [-8.59, 0.67, 19.43], [-6.14, 8.14, 20.12], [-8.59, 3.59, 20.39], [-6.14, 5.23, 21.08], [-6.14, 1.63, 22.1], [-8.59, 7.47, 22.44], [-8.59, 3.88, 23.46], [-6.14, 5.52, 24.15], [-8.59, 0.97, 24.42], [-6.11, 8.4, 25.18], [-6.17, 2.96, 26.08], [-8.85, 6.1, 26.54], [-8.54, 0.52, 27.41], [-5.88, 8.02, 28.31], [-8.65, 3.42, 28.12], [-6.53, 5.22, 29.22], [-6.5, 1.78, 29.92], [-1.57, 8.94, 47.15], [-0.24, 5.46, 46.93], [-8.53, 6.47, 46.98], [-9.16, 7.46, 45.83], [-4.42, 5.64, 45.62], [-7.45, 1.1, 45.6], [-2.34, 8.07, 45.77], [-9.09, 9.04, 45.71], [-4.09, 8.72, 45.84], [-5.79, 6.39, 45.77], [-0.88, 6.73, 45.76], [-3.51, 6.58, 44.66], [-8.46, 6.7, 44.46], [-5.12, 7.75, 44.64], [-0.2, 5.54, 44.37], [-6.73, 8.93, 44.4], [-1.75, 8.95, 44.3], [-1.08, 8.11, 43.06], [-5.98, 0.67, 43.12], [-2.89, 5.54, 43.13], [-7.75, 7.82, 43.08], [-1.08, 6.51, 43.08], [-5.97, 6.84, 43.13], [-4.48, 8.99, 43.15], [-9.37, 8.91, 43.07], [-1.79, 8.91, 41.84], [-6.7, 8.99, 41.84], [-0.19, 5.54, 41.76], [-5.1, 7.81, 41.76], [-8.41, 6.72, 41.69], [-3.49, 6.64, 41.69], [-9.09, 7.52, 40.42], [-4.2, 5.83, 40.42], [-7.33, 0.98, 40.42], [-2.42, 7.81, 40.42], [-9.12, 0.03, 40.42], [-4.22, 8.77, 40.42], [-5.72, 6.62, 40.42], [-0.82, 6.72, 40.42], [-3.49, 6.64, 39.15], [-8.41, 6.72, 39.15], [-5.1, 7.81, 39.08], [-0.19, 5.54, 39.08], [-6.7, 8.99, 39.0], [-1.79, 8.91, 39.0], [-1.11, 8.1, 37.73], [-5.99, 0.69, 37.73], [-2.86, 5.54, 37.73], [-7.78, 7.82, 37.73], [-1.07, 6.5, 37.73], [-5.97, 6.85, 37.73], [-4.47, 9.0, 37.73], [-9.38, 8.91, 37.73], [-1.79, 8.91, 36.46], [-6.7, 8.99, 36.47], [-0.19, 5.54, 36.39], [-5.1, 7.81, 36.39], [-8.41, 6.72, 36.31], [-3.49, 6.64, 36.31], [-9.12, 7.5, 35.05], [-4.23, 5.81, 35.11], [-7.32, 1.0, 35.12], [-2.43, 7.79, 35.1], [-9.14, 0.01, 35.02], [-4.2, 8.77, 35.05], [-5.73, 6.62, 35.05], [-0.81, 6.72, 34.97], [-3.53, 6.66, 33.88], [-8.37, 6.67, 33.74], [-5.08, 7.78, 33.7], [-0.12, 5.5, 33.54], [-6.64, 8.95, 33.78], [-1.83, 8.83, 33.47], [-0.88, 7.9, 32.57], [-6.01, 0.66, 32.47], [-2.92, 5.72, 32.52], [-7.67, 7.97, 32.58], [-1.16, 6.42, 32.24], [-5.99, 6.82, 32.29], [-4.46, 8.97, 32.36], [-9.36, 8.67, 32.39], [-6.81, 8.98, 31.33], [-5.03, 7.78, 30.91], [-3.55, 6.66, 31.08], [-1.57, 4.39, 47.15], [-0.24, 0.9, 46.93], [-8.53, 1.92, 46.98], [-9.16, 2.9, 45.83], [-4.42, 1.09, 45.62], [-7.45, 5.65, 45.6], [-2.34, 3.52, 45.77], [-9.09, 4.49, 45.71], [-4.09, 4.17, 45.84], [-5.79, 1.84, 45.77], [-0.88, 2.17, 45.76], [-3.51, 2.03, 44.66], [-8.46, 2.15, 44.46], [-5.12, 3.19, 44.64], [-0.2, 0.99, 44.37], [-6.73, 4.38, 44.4], [-1.75, 4.4, 44.3], [-1.08, 3.55, 43.06], [-5.98, 5.22, 43.12], [-2.89, 0.99, 43.13], [-7.75, 3.26, 43.08], [-1.08, 1.96, 43.08], [-5.97, 2.29, 43.13], [-4.48, 4.44, 43.15], [-9.37, 4.36, 43.07], [-1.79, 4.36, 41.84], [-6.7, 4.44, 41.84], [-0.19, 0.98, 41.76], [-5.1, 3.26, 41.76], [-8.41, 2.16, 41.69], [-3.49, 2.08, 41.69], [-9.09, 2.97, 40.42], [-4.2, 1.28, 40.42], [-7.33, 5.54, 40.42], [-2.42, 3.26, 40.42], [-9.12, 4.58, 40.42], [-4.22, 4.22, 40.42], [-5.72, 2.07, 40.42], [-0.82, 2.16, 40.42], [-3.49, 2.08, 39.15], [-8.41, 2.16, 39.15], [-5.1, 3.26, 39.08], [-0.19, 0.98, 39.08], [-6.7, 4.44, 39.0], [-1.79, 4.36, 39.0], [-1.11, 3.55, 37.73], [-5.99, 5.24, 37.73], [-2.86, 0.98, 37.73], [-7.78, 3.26, 37.73], [-1.07, 1.94, 37.73], [-5.97, 2.3, 37.73], [-4.47, 4.45, 37.73], [-9.38, 4.36, 37.73], [-1.79, 4.36, 36.46], [-6.7, 4.44, 36.47], [-0.19, 0.98, 36.39], [-5.1, 3.26, 36.39], [-8.41, 2.16, 36.31], [-3.49, 2.08, 36.31], [-9.12, 2.96, 35.06], [-4.23, 1.27, 35.11], [-7.32, 5.54, 35.1], [-2.44, 3.26, 35.09], [-9.12, 4.58, 35.02], [-4.2, 4.21, 35.02], [-5.72, 2.07, 35.06], [-0.81, 2.18, 35.0], [-3.52, 2.08, 33.85], [-8.36, 2.11, 33.78], [-5.07, 3.22, 33.63], [-0.08, 0.93, 33.57], [-6.58, 4.46, 33.69], [-1.81, 4.34, 33.53], [-0.86, 3.35, 32.74], [-6.03, 5.2, 32.27], [-2.91, 0.99, 32.58], [-7.65, 3.42, 32.6], [-1.1, 1.88, 32.38], [-6.07, 2.24, 32.4], [-4.3, 4.39, 32.28], [-9.36, 4.11, 32.45], [-6.89, 4.4, 31.23], [-3.89, 3.44, 30.75], [-3.3, 1.82, 31.05]], "relaxed_positions_A": [[-3.68, 7.4, 6.61], [-3.69, 3.65, 7.24], [-1.23, 5.57, 7.85], [-3.69, 0.95, 8.43], [-1.23, 8.55, 9.01], [-1.23, 2.92, 9.96], [-3.68, 6.2, 10.34], [-3.68, 0.66, 11.42], [-1.23, 8.14, 12.05], [-3.68, 3.59, 12.32], [-1.23, 5.23, 13.01], [-1.23, 1.63, 14.03], [-3.68, 7.47, 14.38], [-3.68, 3.88, 15.4], [-1.23, 5.52, 16.09], [-3.68, 0.97, 16.36], [-1.23, 8.43, 17.05], [-1.23, 2.92, 18.07], [-3.68, 6.19, 18.41], [-3.68, 0.67, 19.43], [-1.23, 8.14, 20.12], [-3.68, 3.59, 20.39], [-1.23, 5.23, 21.08], [-1.23, 1.63, 22.1], [-3.68, 7.47, 22.44], [-3.68, 3.88, 23.46], [-1.23, 5.52, 24.15], [-3.68, 0.97, 24.42], [-1.22, 8.45, 25.03], [-1.21, 2.84, 26.12], [-3.66, 6.25, 26.47], [-3.68, 0.64, 27.6], [-1.21, 8.32, 27.95], [-3.77, 3.75, 28.44], [-1.86, 6.22, 29.73], [-1.09, 1.86, 29.86], [-8.59, 7.4, 6.61], [-8.6, 3.65, 7.24], [-6.14, 5.57, 7.85], [-8.6, 0.95, 8.43], [-6.14, 8.55, 9.01], [-6.14, 2.92, 9.96], [-8.59, 6.2, 10.34], [-8.59, 0.66, 11.42], [-6.14, 8.14, 12.05], [-8.59, 3.59, 12.32], [-6.14, 5.23, 13.01], [-6.14, 1.63, 14.03], [-8.59, 7.47, 14.38], [-8.59, 3.88, 15.4], [-6.14, 5.52, 16.09], [-8.59, 0.97, 16.36], [-6.14, 8.43, 17.05], [-6.14, 2.92, 18.07], [-8.59, 6.19, 18.41], [-8.59, 0.67, 19.43], [-6.14, 8.14, 20.12], [-8.59, 3.59, 20.39], [-6.14, 5.23, 21.08], [-6.14, 1.63, 22.1], [-8.59, 7.47, 22.44], [-8.59, 3.88, 23.46], [-6.14, 5.52, 24.15], [-8.59, 0.97, 24.42], [-6.13, 8.38, 25.19], [-6.22, 2.95, 26.05], [-8.89, 6.08, 26.6], [-8.52, 0.49, 27.46], [-5.88, 8.01, 28.35], [-8.64, 3.38, 28.2], [-6.57, 5.23, 29.26], [-6.45, 1.78, 29.91], [-1.55, 8.95, 47.19], [-0.22, 5.46, 46.97], [-8.52, 6.48, 47.02], [-9.15, 7.47, 45.87], [-4.4, 5.65, 45.66], [-7.43, 1.11, 45.64], [-2.33, 8.08, 45.81], [-9.08, 9.05, 45.75], [-4.07, 8.73, 45.87], [-5.78, 6.4, 45.81], [-0.86, 6.73, 45.79], [-3.49, 6.59, 44.7], [-8.45, 6.71, 44.5], [-5.1, 7.76, 44.68], [-0.19, 5.55, 44.41], [-6.71, 8.94, 44.44], [-1.74, 8.96, 44.34], [-1.06, 8.12, 43.1], [-5.96, 0.68, 43.16], [-2.88, 5.55, 43.17], [-7.74, 7.82, 43.12], [-1.06, 6.52, 43.12], [-5.96, 6.85, 43.17], [-4.46, 9.0, 43.19], [-9.35, 8.92, 43.11], [-1.77, 8.92, 41.88], [-6.69, 9.0, 41.88], [-0.17, 5.54, 41.8], [-5.08, 7.82, 41.8], [-8.39, 6.72, 41.73], [-3.48, 6.65, 41.73], [-9.07, 7.53, 40.46], [-4.19, 5.84, 40.46], [-7.32, 0.99, 40.46], [-2.4, 7.82, 40.46], [-9.11, 0.03, 40.46], [-4.2, 8.78, 40.46], [-5.71, 6.63, 40.46], [-0.8, 6.72, 40.46], [-3.48, 6.64, 39.19], [-8.39, 6.72, 39.19], [-5.08, 7.82, 39.12], [-0.17, 5.55, 39.11], [-6.69, 9.0, 39.04], [-1.77, 8.92, 39.04], [-1.09, 8.11, 37.77], [-5.98, 0.7, 37.77], [-2.85, 5.54, 37.77], [-7.76, 7.83, 37.77], [-1.05, 6.5, 37.77], [-5.96, 6.86, 37.77], [-4.46, 9.01, 37.77], [-9.36, 8.92, 37.77], [-1.77, 8.92, 36.5], [-6.69, 9.0, 36.5], [-0.17, 5.54, 36.43], [-5.08, 7.82, 36.43], [-8.39, 6.72, 36.35], [-3.48, 6.65, 36.35], [-9.1, 7.51, 35.07], [-4.21, 5.82, 35.14], [-7.3, 1.01, 35.13], [-2.41, 7.81, 35.1], [-9.13, 0.02, 35.08], [-4.18, 8.78, 35.1], [-5.71, 6.64, 35.1], [-0.79, 6.72, 35.03], [-3.51, 6.67, 33.92], [-8.35, 6.66, 33.8], [-5.06, 7.79, 33.73], [-0.12, 5.5, 33.57], [-6.63, 8.95, 33.82], [-1.81, 8.84, 33.53], [-0.86, 7.92, 32.59], [-5.97, 0.67, 32.5], [-2.92, 5.75, 32.53], [-7.64, 7.97, 32.6], [-1.15, 6.43, 32.31], [-5.98, 6.82, 32.36], [-4.44, 8.98, 32.42], [-9.33, 8.68, 32.46], [-6.74, 8.96, 31.35], [-5.05, 7.8, 30.92], [-3.56, 6.7, 31.12], [-1.55, 4.4, 47.19], [-0.22, 0.91, 46.97], [-8.52, 1.92, 47.02], [-9.15, 2.91, 45.87], [-4.4, 1.1, 45.66], [-7.43, 5.66, 45.64], [-2.33, 3.53, 45.81], [-9.08, 4.5, 45.75], [-4.07, 4.17, 45.87], [-5.78, 1.85, 45.81], [-0.86, 2.18, 45.79], [-3.49, 2.04, 44.7], [-8.45, 2.16, 44.5], [-5.1, 3.2, 44.68], [-0.19, 1.0, 44.41], [-6.71, 4.39, 44.44], [-1.74, 4.41, 44.34], [-1.06, 3.56, 43.1], [-5.96, 5.23, 43.16], [-2.88, 1.0, 43.17], [-7.74, 3.27, 43.12], [-1.06, 1.97, 43.12], [-5.96, 2.3, 43.17], [-4.46, 4.45, 43.19], [-9.35, 4.37, 43.11], [-1.77, 4.37, 41.88], [-6.69, 4.44, 41.88], [-0.17, 0.99, 41.8], [-5.08, 3.27, 41.8], [-8.39, 2.17, 41.73], [-3.48, 2.09, 41.73], [-9.07, 2.98, 40.46], [-4.19, 1.29, 40.46], [-7.32, 5.54, 40.46], [-2.4, 3.26, 40.46], [-9.11, 4.59, 40.46], [-4.2, 4.23, 40.46], [-5.71, 2.08, 40.46], [-0.8, 2.17, 40.46], [-3.48, 2.09, 39.19], [-8.39, 2.17, 39.19], [-5.08, 3.27, 39.12], [-0.17, 0.99, 39.11], [-6.69, 4.44, 39.04], [-1.77, 4.37, 39.04], [-1.09, 3.56, 37.77], [-5.98, 5.25, 37.77], [-2.85, 0.99, 37.77], [-7.76, 3.27, 37.77], [-1.05, 1.95, 37.77], [-5.96, 2.31, 37.77], [-4.46, 4.46, 37.77], [-9.36, 4.37, 37.77], [-1.77, 4.37, 36.5], [-6.69, 4.44, 36.5], [-0.17, 0.99, 36.43], [-5.08, 3.27, 36.43], [-8.39, 2.17, 36.35], [-3.48, 2.09, 36.35], [-9.1, 2.96, 35.09], [-4.21, 1.28, 35.14], [-7.31, 5.55, 35.11], [-2.42, 3.27, 35.09], [-9.11, 4.58, 35.08], [-4.19, 4.22, 35.07], [-5.71, 2.08, 35.11], [-0.79, 2.18, 35.06], [-3.5, 2.1, 33.9], [-8.34, 2.11, 33.83], [-5.05, 3.23, 33.66], [-0.06, 0.94, 33.6], [-6.57, 4.46, 33.74], [-1.79, 4.34, 33.58], [-0.85, 3.37, 32.72], [-6.0, 5.21, 32.31], [-2.9, 1.01, 32.61], [-7.63, 3.43, 32.61], [-1.08, 1.88, 32.41], [-6.06, 2.24, 32.45], [-4.3, 4.41, 32.33], [-9.33, 4.12, 32.51], [-6.86, 4.42, 31.28], [-3.87, 3.47, 30.78], [-3.31, 1.87, 31.12]], "largest_force_eV_per_A": 0.054}, "notes_on_the_results": {"warnings": ["BeAl₂O₄'s bare levels, and so the dipole, are those of its partly filled plane, and may be far from a real surface's. So may the line-up, where the crystals hardly bond.", "The joined cell has rearranged, moving an atom of Ca in SrCaSi by 1.3 Å and an atom of Al in BeAl₂O₄ by 1.3 Å, and another search could end elsewhere.", "The crystals have begun to react or mix, and the values include that. These atoms have lost at least half of their shortest bonds to their own crystal, and are bonded to the other: 1 Al of BeAl₂O₄ (from O to Si)."]}, "run_times": ["structure search with the learned potential PET-MAD and D3 (240 atoms): 959 s on 16 vCPUs (AMD EPYC).", "r²SCAN+rVV10 potentials and edges of a bulk crystal in our DFT code, 2 runs (12 to 28 atoms): 4 to 6 s each on 16 vCPUs (AMD EPYC).", "HSE06 band edges of a bulk crystal in our DFT code, 2 runs (12 to 28 atoms): 9 to 11 s each on 16 vCPUs (AMD EPYC).", "r²SCAN+rVV10 relaxation of a slab in our DFT code, 3 runs (72 to 240 atoms): 89 to 1,235 s each on 16 vCPUs (Intel Xeon).", "r²SCAN+rVV10 single point of a slab in our DFT code, 3 runs (72 to 240 atoms): 60 to 298 s each on 16 vCPUs (Intel Xeon)."]}